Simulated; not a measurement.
{"material": "amorphous Si₆₅Ta₃₅ oxynitride with 11% N", "family": "silicate, aluminate and oxynitride glasses", "design": {"Al": 0, "Mg": 0, "Sr": 0, "La": 0, "Y": 0, "Sc": 0, "Ta": 35, "Ti": 0, "nitrogen": 11}, "nominal_atomic_percent": {"Si": 21.23, "Ta": 11.43, "O": 59.93, "N": 7.41}, "method": "One small cell of this glass, which a learned potential quenched from the melt. r²SCAN in the DFT code relaxed the atoms without spin, in a cell whose volume the potential had set, and HSE06 was run on the result. A gap lies between a cell's highest filled and lowest empty levels at Γ, so tail and defect states count. The formation energy is from the elements' crystals and O₂ and N₂ molecules, with no correction. The quench is many orders of magnitude faster than any real melt's, and the glass has no hydrogen or pores, so a deposited film may be denser or lighter. This composition may crystallise, unmix or lose nitrogen when it is really melted.", "check_against_measurements": "None of these values has been checked against measurements.", "atoms_in_the_cell": {"N": 6, "O": 50, "Si": 17, "Ta": 10}, "shows_crystalline_order": false, "formation_energy_ev_per_atom": -2.668, "r2scan_gap_ev": 3.385, "hse06_gap_ev": 4.246, "relaxation": {"converged": true, "steps": 10, "energy_change_ev": -0.314, "largest_force_left_ev_per_angstrom": 0.045}, "structure_from_the_learned_potential": {"cubic_cell_side_angstrom": 10.794, "positions_angstrom": {"N": [[9.602, 2.013, 1.234], [8.942, 7.288, 2.641], [2.901, 1.947, 3.188], [4.202, 4.787, 2.14], [8.102, 4.14, 2.569], [3.864, 7.276, 1.292]], "O": [[10.742, 9.847, 1.555], [3.191, 10.125, 4.333], [9.968, 0.392, 9.234], [2.285, 8.457, 6.089], [1.091, 6.351, 2.162], [5.587, 0.193, 8.569], [3.191, 2.68, 9.856], [6.373, 6.179, 1.061], [4.497, 9.41, 10.493], [5.769, 4.708, 6.49], [2.994, 10.113, 1.845], [9.198, 6.017, 4.844], [6.034, 1.319, 2.842], [6.019, 2.031, 6.552], [5.187, 3.34, 4.401], [1.124, 1.173, 10.686], [0.454, 5.656, 6.541], [2.443, 4.613, 4.001], [10.006, 3.166, 7.493], [2.064, 4.324, 7.893], [2.249, 6.95, 8.163], [9.119, 5.518, 0.131], [5.769, 2.783, 9.069], [1.482, 1.849, 8.017], [9.873, 9.142, 4.231], [5.552, 9.469, 1.975], [3.547, 7.361, 4.063], [8.909, 7.418, 9.101], [2.988, 0.15, 9.113], [0.231, 5.773, 9.195], [8.533, 5.455, 7.396], [10.625, 7.644, 0.294], [5.14, 2.626, 0.8], [0.392, 3.235, 3.178], [6.619, 6.901, 5.098], [4.09, 8.911, 7.971], [10.118, 0.382, 6.009], [1.357, 8.412, 3.528], [8.678, 8.052, 6.532], [9.178, 3.235, 4.998], [3.707, 2.89, 6.611], [0.869, 0.33, 3.734], [4.638, 4.912, 10.317], [9.006, 0.818, 3.651], [4.277, 6.78, 6.521], [8.154, 10.521, 1.044], [7.328, 9.344, 3.95], [1.396, 2.822, 5.561], [7.902, 1.375, 7.998], [6.56, 6.99, 7.719]], "Si": [[4.783, 5.843, 0.892], [2.154, 2.99, 6.997], [5.166, 3.289, 6.017], [2.599, 8.613, 4.527], [9.966, 6.615, 10.056], [2.455, 0.224, 3.173], [10.194, 10.73, 4.397], [2.167, 1.46, 9.511], [1.257, 5.701, 7.963], [5.808, 6.336, 6.409], [1.789, 3.121, 3.977], [4.151, 9.022, 1.238], [4.673, 3.275, 10.179], [8.183, 7.032, 7.712], [4.322, 10.066, 9.047], [3.246, 7.787, 7.216], [6.283, 1.581, 8.088]], "Ta": [[9.654, 4.671, 6.108], [9.358, 2.74, 2.995], [10.116, 0.464, 0.409], [4.651, 2.821, 2.67], [8.098, 5.759, 1.684], [8.331, 7.776, 4.626], [2.853, 6.118, 2.806], [7.008, 10.529, 2.514], [9.728, 1.341, 7.626], [10.739, 8.014, 2.217]]}}, "structure_relaxed_by_dft": {"cubic_cell_side_angstrom": 10.794, "positions_angstrom": {"N": [[9.715, 2.021, 1.257], [9.071, 7.316, 2.614], [2.88, 1.901, 3.166], [4.302, 4.737, 2.115], [8.181, 4.151, 2.546], [3.935, 7.218, 1.29]], "O": [[10.689, 9.813, 1.592], [3.074, 10.107, 4.377], [9.942, 0.525, 9.271], [2.223, 8.403, 6.114], [1.237, 6.342, 2.082], [5.635, 0.137, 8.566], [3.161, 2.699, 9.79], [6.454, 6.174, 1.054], [4.405, 9.362, 10.454], [5.749, 4.696, 6.48], [2.929, 10.019, 1.867], [9.233, 6.127, 4.881], [6.035, 1.352, 2.823], [6.021, 2.0, 6.553], [5.115, 3.277, 4.436], [1.189, 1.063, 10.691], [0.528, 5.682, 6.472], [2.514, 4.557, 3.966], [10.014, 3.281, 7.559], [2.075, 4.318, 7.88], [2.299, 6.922, 8.191], [9.211, 5.479, 0.163], [5.745, 2.728, 9.07], [1.435, 1.837, 8.018], [9.757, 9.274, 4.571], [5.51, 9.507, 1.9], [3.463, 7.422, 4.015], [8.835, 7.355, 9.152], [3.041, 0.188, 9.013], [0.199, 5.753, 9.097], [8.492, 5.467, 7.366], [10.717, 7.628, 0.177], [4.986, 2.524, 0.788], [0.423, 3.282, 3.185], [6.664, 6.924, 5.149], [4.114, 8.893, 7.916], [10.171, 0.603, 6.043], [1.159, 8.414, 3.614], [8.569, 8.076, 6.621], [9.218, 3.332, 4.992], [3.715, 2.849, 6.682], [0.808, 0.36, 3.725], [4.714, 4.875, 10.298], [8.961, 0.875, 3.681], [4.259, 6.771, 6.437], [8.159, 10.571, 1.072], [7.304, 9.304, 3.871], [1.424, 2.82, 5.562], [7.899, 1.419, 7.999], [6.483, 6.944, 7.772]], "Si": [[4.867, 5.802, 0.876], [2.152, 2.968, 7.016], [5.15, 3.259, 6.042], [2.462, 8.605, 4.542], [9.975, 6.573, 10.016], [2.397, 0.19, 3.173], [10.152, 0.039, 4.485], [2.174, 1.445, 9.489], [1.281, 5.703, 7.914], [5.803, 6.324, 6.408], [1.809, 3.095, 3.98], [4.123, 8.973, 1.208], [4.651, 3.238, 10.167], [8.101, 7.009, 7.758], [4.334, 10.048, 9.007], [3.247, 7.763, 7.194], [6.281, 1.55, 8.086]], "Ta": [[9.677, 4.759, 6.092], [9.402, 2.752, 3.013], [10.137, 0.464, 0.422], [4.639, 2.783, 2.671], [8.18, 5.778, 1.689], [8.368, 7.878, 4.709], [2.931, 6.077, 2.811], [6.971, 10.524, 2.477], [9.732, 1.481, 7.666], [0.015, 7.963, 2.084]]}}, "run_times": ["a learned potential's quench at 7 K/ps in LAMMPS, 4 melts to a run, 4 runs (398 to 401 atoms): 3,138 to 4,382 s each on 4 vCPUs (AMD EPYC).", "a learned potential's quench of 6 small cells in LAMMPS (83 atoms): 206 s on 4 vCPUs (AMD EPYC).", "r²SCAN relaxation, 6 runs (76 to 83 atoms): 53 to 121 s each on 16 vCPUs (Intel Xeon).", "r²SCAN single point, 6 runs (76 to 83 atoms): 8 to 15 s each on 16 vCPUs (Intel Xeon).", "HSE06 single point, 6 runs (76 to 83 atoms): 18 to 26 s each on 16 vCPUs (Intel Xeon)."]}